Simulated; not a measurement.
{"reaction": "Rh(acac)(cod) + CH3 → Rh(CH3C(O)CHC(CH2)O)(cod) + CH4", "what": "Abstraction in the gas: CH3 takes H from C.", "abbreviations": {"acac": "acetylacetonate, C5H7O2", "cod": "1,5-cyclooctadiene, C8H12"}, "about": "One reaction of two uncharged molecules in the gas. The first is a precursor for atomic layer or chemical vapour deposition, a fragment of one or the product of its earlier exchanges, and the other a co-reactant, etchant, by-product or radical that it may meet. Such reactions run where doses overlap, and are only analogues of those on a surface. The reaction was listed by rule, so the same pair may react faster in another way, and its molecules may never have been made. Each is taken as a monomer, though some, such as BH3 and many of Al's, dimerise. Formulas show which atoms are joined, and no multiple bonds.", "method": {"program": "PySCF 2.15.1, in Gaussian basis sets with density fitting. Elements beyond Kr have scalar-relativistic core potentials, and lighter ones no relativity.", "search": "The learned potential OrbMol-v2 searched each molecule's shapes, conformers and spins. It sought the path from random guesses with the bonds half made, and by drawing the free molecules together, and followed each saddle down on both sides. Isomers of one complex are taken to interconvert freely.", "structures": "The lowest few forms of each molecule and the lowest path's saddles were relaxed in ωB97X-D3(BJ), in def2-TZVP with def2-SVP on C and H. So were that path's intermediates, and the reactants' complex and the deepest one where the potential binds them by over 34 kJ/mol, in one whole spin. That functional also gave the harmonic vibrations (by finite differences), the dipoles, the Mayer bond orders and the Hirshfeld charges, whose free atoms are spherical, spin-restricted Hartree–Fock ones.", "energies": "Single points on those structures in def2-TZVPD, with no counterpoise correction. ωB97M-V is the main method, and each molecule has the spin that is lowest in it. Open shells are unrestricted, and so is a singlet saddle, pair's complex or molecule with a partly filled d shell, where ωB97X-D3(BJ) finds that lower. Those states were tested for stability only in that functional, from which the others start. The d⁰ molecules of Cr, Ru and Os were tested too, unless a doubt says otherwise, but are taken as open shells only where all four functionals prefer that by 8 kJ/mol or more, since exact exchange favours it. Other singlet molecules are restricted and untested. r²SCAN has no exact exchange, and usually puts barriers too low. Spin–orbit coupling is left out, but for the levels of free O, OH and halogen atoms, which are from separate first-order PBE0 runs in our DFT code.", "thermal_terms": "Ideal gases at 1 bar, of rigid rotors with unscaled harmonic vibrations, each in one conformer. The entropy of modes under about 100 cm⁻¹ is damped by Grimme's formula. All the methods share these terms.", "rates": "Transition-state theory from the free reactants over each saddle, with Eckart's tunnelling. That is in series with their meeting, as hard spheres 5 Å across, and with the products' parting, by detailed balance with such a meeting (or for a single product, with its falling apart at kT/h). They're forward rates, in the limit of high pressure, with any complex in a steady state. An error of 10 kJ/mol changes one eightfold at 300 °C. The shared entropies' error can be tenfold too, and isn't in the spread."}, "known_errors": ["Against measurements on small molecules, ωB97M-V missed three of our five marks. Its reaction enthalpies are off by 7 kJ/mol on average (8%) in 27 cases with no transition metal, which passed, and by 20 (24%) in 14 with one, which missed. Its 16 rates of abstraction are off threefold on average, which passed. Its 12 other rates are off twentyfold, and their changes between like cases by 106%, which missed. The worst are its only two of transition metals: Ti(NMe2)4 with NH3 is ten million times too slow, for no known reason, and Fe(CO)4 with H2, which changes spin, 20,000 times too fast. Its 20 activation energies are off by 7 kJ/mol (42%), which missed. In that order CCSD(T), which lacks that Ti case, is off by 6%, 16%, elevenfold, eightfold and 21%. Four more cases have no calculated rate. Nearly all the rates are of silanes and germanes, and none is of Mo, W, Ru, Rh or Ir, nor of an exchange between centres, a silylation, an addition to an oxo or a transfer of O.", "In 47 random cases with a rate, most of them small, a separate search from other random starts gave one over ten times higher in 1 (2%), by 300,000 times, and over ten times lower in 2.", "DFT refines only the potential's lowest saddle for a stage, unless that fails. "], "molecules": {"Rh(acac)(cod)": {"spin": "singlet", "reacting_bonds": ["C–H 1.10 Å, order 0.96"], "charges_e": ["Rh +0.34", "C -0.12"], "dipole_D": 0.47, "symmetry_number": 2}, "CH3": {"spin": "doublet", "dipole_D": 0.0, "symmetry_number": 6}, "Rh(CH3C(O)CHC(CH2)O)(cod)": {"spin": "doublet", "charges_e": ["Rh +0.34"], "dipole_D": 0.85, "symmetry_number": 1}, "CH4": {"spin": "singlet", "reacting_bonds": ["C–H 1.10 Å, order 1.00"], "dipole_D": 0.0, "symmetry_number": 12}}, "reaction_enthalpy_at_298_K_kJ_mol": {"ωB97M-V": -43.1, "PW6B95-D3(BJ)": -51.9, "PBE0-D3(BJ)": -47.1, "r²SCAN-D4": -49.1, "range": "8.8 kJ/mol, 18% of their mean size", "signs": "agree"}, "of_which_zero_point_kJ_mol": 4.7, "reaction_entropy_at_298_K_J_mol_K": -6.6, "ωB97M-V_reaction_free_energy_at_1_bar_kJ_mol": {"100 °C": -40.8, "200 °C": -40.3, "300 °C": -39.8, "400 °C": -39.3}, "paths": [{"whole_spin": "doublet", "tries": 224, "path": "The lowest found. A lower one may exist.", "stages": [{"saddle_between": "the reactants' complex and the products' complex, by descents on the potential, whose saddle is like this one", "imaginary_mode_cm-1": "1657i", "enthalpy_over_the_free_reactants_at_298_K_kJ_mol": {"ωB97M-V": 40.6, "PW6B95-D3(BJ)": 29.2, "PBE0-D3(BJ)": 23.7, "r²SCAN-D4": 21.8, "range": "18.8 kJ/mol, 65% of their mean size", "signs": "agree"}, "of_which_zero_point_kJ_mol": -2.6, "entropy_at_298_K_J_mol_K": -132.0, "parting": ["C–H 1.29 Å, order 0.57"], "forming": ["C–H 1.40 Å, order 0.49"], "charge_on_the_first_reactants_atoms_e": -0.02, "spin_on_them": 0.46, "structure_Å": "Rh 0.00 0.00 0.00; C 1.00 0.29 -4.21; H 0.83 -0.36 -5.07; H 2.08 0.46 -4.08; H 0.54 1.28 -4.40; C 0.44 -0.27 -2.92; O 0.63 0.45 -1.90; C -0.23 -1.51 -2.96; H -0.31 -2.00 -3.93; C -0.80 -2.18 -1.85; C -1.40 -3.52 -2.07; H -2.18 -3.77 -1.35; H -1.66 -3.76 -3.11; H -0.44 -4.34 -1.78; O -0.82 -1.76 -0.65; C 1.32 1.42 0.82; H 2.15 1.50 0.12; C 0.11 2.04 0.45; H 0.10 2.56 -0.51; C -1.01 2.42 1.40; H -0.76 3.36 1.94; H -1.90 2.65 0.78; C -1.36 1.29 2.39; H -0.77 1.39 3.31; H -2.41 1.38 2.69; C -1.13 -0.08 1.78; H -2.03 -0.66 1.53; C 0.06 -0.81 1.92; H -0.01 -1.90 1.79; C 1.30 -0.33 2.65; H 2.13 -1.01 2.38; H 1.17 -0.42 3.75; C 1.70 1.11 2.27; H 2.78 1.24 2.39; H 1.22 1.84 2.94; C 0.63 -5.18 -1.44; H 1.00 -4.73 -0.51; H 0.18 -6.17 -1.32; H 1.31 -5.09 -2.30"}], "lowest_complexes_found": [{"what": "the reactants' complex", "enthalpy_over_the_free_reactants_at_298_K_kJ_mol": {"ωB97M-V": -61.8, "PW6B95-D3(BJ)": -53.7, "PBE0-D3(BJ)": -51.5, "r²SCAN-D4": -52.3, "range": "10.3 kJ/mol, 19% of their mean size", "signs": "agree"}, "entropy_at_298_K_J_mol_K": -140.5, "parting": ["C–H 1.10 Å, order 0.95"], "forming": ["C–H 4.47 Å, order 0.00"], "other_bonds_between_the_two": ["Rh–C 2.03 Å, order 1.03"], "charge_on_the_first_reactants_atoms_e": 0.19, "spin_on_them": 0.98}]}], "rates": {"°C": [100, 200, 300, 400], "log10_rate_constant_cm3_per_molecule_and_s": {"ωB97M-V": [-18.2, -17.3, -16.6, -16.0], "PW6B95-D3(BJ)": [-16.7, -16.0, -15.5, -15.1], "PBE0-D3(BJ)": [-16.0, -15.4, -15.0, -14.7], "r²SCAN-D4": [-15.7, -15.2, -14.9, -14.6], "range": [2.5, 2.1, 1.7, 1.4]}, "ωB97M-V_log10_chance_per_collision": [-9.0, -8.1, -7.4, -6.9], "ωB97M-V_limited_at_300_°C_by": "a saddle", "ωB97M-V_tunnelling_factor_at_the_highest_saddle": [7.6, 3.3, 2.2, 1.8]}, "run_times": ["search over shapes, conformers and spins, with the learned potential OrbMol-v2, 2 runs (34 to 35 atoms): 163 to 228 s each on 16 vCPUs (AMD EPYC).", "ωB97X-D3(BJ) relaxations and vibrations, and single points in four functionals, in PySCF, 2 runs (34 to 35 atoms): 6,096 to 14,426 s each on 16 vCPUs (AMD EPYC).", "search over shapes, conformers and spins, with the learned potential OrbMol-v2, 2 runs (4 to 5 atoms): 9 to 13 s each on 4 vCPUs (AMD EPYC, Intel Xeon).", "ωB97X-D3(BJ) relaxations and vibrations, and single points in four functionals, in PySCF, 2 runs (4 to 5 atoms): 15 to 17 s each on 4 vCPUs (AMD EPYC).", "search for a reaction's path, with the learned potential OrbMol-v2, 2 runs (39 atoms): 1,614 to 1,918 s each on 16 vCPUs (AMD EPYC).", "ωB97X-D3(BJ) saddle search and vibrations, and single points in four functionals, in PySCF (39 atoms): 13,348 s on 16 vCPUs (AMD EPYC).", "ωB97X-D3(BJ) relaxation of a complex, its vibrations, and single points in four functionals, in PySCF (39 atoms): 15,235 s on 16 vCPUs (Intel Xeon)."]}